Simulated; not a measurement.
{"material": "Fm-3m Mg₂Ge(111) on Pmn2₁ Cu₂HgSiSe₄(010)", "family": "junctions of semiconductors and insulators", "design": {"substrate": "Cu2HgSiSe4", "film": "Mg2Ge", "fit": 1}, "method": "One abrupt interface between two stoichiometric slabs in vacuum, at 0 K, with the film strained to the substrate. Indices are on the axes of each space group's standard setting. Each crystal was relaxed beforehand in r²SCAN+rVV10 in VASP. The learned potential PET-MAD ranked its faces and endings, and with D3 chose the arrangement, and but for magnetic metals and some other magnets set the film's thinning and inner displacements and each slab's far face, which DFT holds as they are. r²SCAN+rVV10 in our DFT code (PAW, 480 eV, dipole correction) relaxed up to 6 Å on each side of the interface, and the same atoms of each slab alone, for up to three pairs of endings. The values are those of the pair with the highest work of separation less the cost of its two cuts, which is the potential's less what the bare slabs gain in DFT. Band edges are those of the unstrained bulk crystals in HSE06, plus any spin–orbit shift from r²SCAN in VASP, lined up by the atoms' potentials in each slab's middle, and followed to the interface along any field there.", "check_against_measurements": {"summary": "The valence offsets were compared with published measurements on 103 pairs, whatever face was measured, and the conduction offsets on 40, many of them derived from measured gaps. They were 0.91 and 0.93 eV off (root mean square). Half of the valence offsets were within 0.38 eV, but 19 missed by over 1 eV, and the worst by 3.9 eV. Sorted afterwards, those with a face that is said to be made neutral by a partly filled plane, or with a warning of a field, did no better than predicting no change, and those with a gap of over 6 eV were about 1.2 eV off. The work and the dipole are unchecked. About a fifth of the library was added after this comparison: most of its magnets, ordered alloys and semimetals, every crystal of over 24 atoms, and those with Pr, Nd or a noble gas.", "properties": {"valence offset": {"bar": "missed, with a mean error in a change of 0.92 eV, against a bar of 0.35 and 1.76 for predicting no change", "least_change_taken_as_resolved": "0.95 eV"}, "conduction offset": {"bar": "missed, with a mean error in a change of 0.70 eV, against a bar of 0.35 and 1.42 for predicting no change", "least_change_taken_as_resolved": "0.95 eV"}}}, "known_limit": "Our DFT code often warns that a k-mesh, which is shifted off Γ, lacks the crystal's symmetry. For 107 bulk crystals with that warning, the HSE06 gaps were within 0.1 eV of VASP's. Its effect on the slabs is untested.", "warnings": ["Spin–orbit coupling may close or invert Cu₂HgSiSe₄'s gap, which these edges don't allow for, so they may be out by a few tenths of an eV.", "Nothing tests how far the two crystals would react in time, or whether this interface could be grown. Other faces, endings or oxygen contents can give very different values."], "caution": "Some of these results are doubtful; see the notes after them.", "substrate": {"formula": "Cu2HgSiSe4", "space_group": "Pmn2_1", "lattice_lengths_A": [8.003, 6.772, 6.574], "face": "(010)", "cells_in_the_ending": 1, "outer_planes_before_relaxing": "Cu₂Se₂, SiSe at 1.0 Å, HgSe at 1.3 Å", "on_the_relaxed_bare_face": "each element's outermost atom lies at a depth of 0.0 Å for Se, 0.9 Å for Cu, 1.2 Å for Si and 1.3 Å for Hg", "hse06_gap_eV": 1.04, "r2scan_rvv10_gap_without_spin_orbit_coupling_eV": 0.31, "spin_orbit_coupling_included": true, "bare_ionisation_energy_eV": 5.53, "bare_electron_affinity_eV": 4.49}, "film": {"formula": "Mg2Ge", "space_group": "Fm-3m", "lattice_lengths_A": [6.343, 6.343, 6.343], "face": "(111)", "cells_in_the_ending": 1, "outer_planes_before_relaxing": "Mg, Ge at 0.9 Å, Mg at 1.8 Å", "on_the_relaxed_bare_face": "each element's outermost atom lies at a depth of 0.0 Å for Mg and 0.7 Å for Ge", "note": "The lattice lengths are the unstrained crystal's, and the bare levels the strained film's.", "hse06_gap_eV": 0.42, "r2scan_rvv10_gap_without_spin_orbit_coupling_eV": 0.39, "spin_orbit_coupling_included": true, "bare_ionisation_energy_eV": 3.31, "bare_electron_affinity_eV": 2.89}, "fit": "6 cells of Mg₂Ge(111) on 2 of Cu₂HgSiSe₄(010), with [1-21] along [100], in 105.2 Å² and 254 atoms; the film is strained by +3.0% and −2.3% in the plane and +0.1% along its normal", "values": {"valence_offset_eV": 1.26, "conduction_offset_eV": 0.65, "work_of_separation_J_per_m2": 0.67, "shortest_distance_across_A": 2.25, "interface_dipole_eV": -0.96, "alignment": "a broken gap (type III), with the lower conduction edge in Cu₂HgSiSe₄ and the higher valence edge in Mg₂Ge"}, "standard_errors": {"valence_offset_eV": 0.2, "conduction_offset_eV": 0.2, "interface_dipole_eV": 0.2}, "definitions": {"valence_offset_eV": "The film's valence edge less the substrate's.", "conduction_offset_eV": "The film's conduction edge less the substrate's.", "work_of_separation_J_per_m2": "The energy to part the interface into two relaxed slabs, with the film still strained.", "shortest_distance_across_A": "The shortest distance between an atom of the substrate and one of the film.", "interface_dipole_eV": "How far joining raises the film's levels against the substrate's, from where a common vacuum level puts them.", "standard_errors": "Rough allowances for tied endings, a field in a slab, charge in r²SCAN's bands or a semimetal's gap on the k-mesh. They aren't statistical, and leave out the method's own error."}, "search": ["the learned potential PET-MAD, with D3's dispersion, relaxed 32 placings, and has a work of separation of 0.80 J/m² for this one", "Cu₂HgSiSe₄ ends, before relaxing and in one cell of its face, in Cu₂Se₂, SiSe at 1.0 Å, HgSe at 1.3 Å", "Mg₂Ge ends, before relaxing and in one cell of its face, in Mg, Ge at 0.9 Å, Mg at 1.8 Å"], "other_endings": [], "bonding": "shortest distance across 2.25 Å (Ge–Cu, the film's atom first); contacts within 1.17 times their covalent radii and 0.7 Å of both atoms' shortest: Ge–Cu 1.9 per nm² at 2.25–2.26 Å, Mg–Se 3.8 per nm² at 2.65–2.73 Å, Mg–Cu 1.9 per nm² at 2.89–2.90 Å", "structure": {"cell_A": [[0.0, 8.003, 0.0], [-13.148, 0.0, 0.0], [0.0, 0.0, 64.0]], "symbols": "Se Se Cu Cu Se Si Hg Se Se Hg Si Se Cu Cu Se Se Se Se Cu Cu Se Si Hg Se Se Hg Si Se Cu Cu Se Se Se Se Cu Cu Se Si Hg Se Se Hg Si Se Cu Cu Se Se Se Se Cu Cu Se Si Hg Se Se Hg Si Se Cu Cu Se Se Se Se Cu Cu Se Si Hg Se Se Hg Si Se Cu Cu Se Se Se Se Cu Cu Se Si Hg Se Se Hg Si Se Cu Cu Se Se Se Se Cu Cu Se Si Hg Se Se Hg Si Se Cu Cu Se Se Se Se Cu Cu Se Si Hg Se Se Hg Si Se Cu Cu Se Se Mg Ge Mg Mg Ge Mg Mg Ge Mg Mg Ge Mg Mg Ge Mg Mg Ge Mg Mg Ge Mg Mg Ge Mg Mg Ge Mg Mg Ge Mg Mg Ge Mg Mg Ge Mg Mg Ge Mg Mg Ge Mg Mg Ge Mg Mg Ge Mg Mg Ge Mg Mg Ge Mg Mg Ge Mg Mg Ge Mg Mg Ge Mg Mg Ge Mg Mg Ge Mg Mg Ge Mg Mg Ge Mg Mg Ge Mg Mg Ge Mg Mg Ge Mg Mg Ge Mg Mg Ge Mg Mg Ge Mg Mg Ge Mg Mg Ge Mg Mg Ge Mg Mg Ge Mg Mg Ge Mg Mg Ge Mg Mg Ge Mg Mg Ge Mg Mg Ge Mg Mg Ge Mg Mg Ge Mg", "substrate_atoms": 128, "positions_from_the_learned_potential_A": [[-5.67, 2.2, 6.51], [-5.67, 5.8, 6.52], [-3.51, 2.07, 7.39], [-3.51, 5.92, 7.38], [-2.19, 4.0, 7.24], [-6.49, 4.0, 7.65], [-13.02, 0.01, 7.81], [-2.58, 8.0, 7.95], [-5.96, 4.0, 9.9], [-3.28, 4.0, 9.78], [-3.24, 8.0, 10.14], [-5.53, 8.0, 10.33], [-6.57, 2.01, 11.08], [-6.57, 5.99, 11.08], [-2.38, 1.81, 11.21], [-2.38, 6.19, 11.21], [-5.67, 2.19, 13.32], [-5.67, 5.82, 13.32], [-3.28, 1.99, 13.46], [-3.28, 6.01, 13.46], [-2.24, 4.0, 14.23], [-6.52, 4.0, 14.44], [-0.01, 0.0, 14.63], [-2.67, 0.0, 14.64], [-5.95, 4.0, 16.67], [-3.3, 4.0, 16.68], [-3.23, 0.0, 16.87], [-5.53, 0.0, 17.08], [-6.57, 2.01, 17.85], [-6.57, 5.99, 17.85], [-2.38, 1.81, 17.98], [-2.38, 6.19, 17.98], [-5.67, 2.19, 20.1], [-5.67, 5.82, 20.1], [-3.28, 1.99, 20.23], [-3.28, 6.01, 20.23], [-2.24, 4.0, 21.0], [-6.52, 4.0, 21.21], [-0.01, 0.0, 21.4], [-2.67, 0.0, 21.41], [-5.95, 4.0, 23.44], [-3.3, 4.0, 23.45], [-3.23, 0.0, 23.64], [-5.53, 0.0, 23.85], [-6.57, 2.01, 24.62], [-6.57, 5.99, 24.62], [-2.38, 1.81, 24.76], [-2.38, 6.19, 24.76], [-5.67, 2.19, 26.87], [-5.67, 5.82, 26.87], [-3.29, 1.92, 26.98], [-3.29, 5.94, 26.97], [-2.2, 3.93, 27.69], [-6.53, 4.0, 27.94], [-0.18, 0.04, 28.05], [-2.82, 7.93, 28.24], [-5.74, 3.93, 30.14], [-3.06, 4.26, 30.13], [-3.26, 0.04, 30.51], [-5.5, 0.31, 30.9], [-6.23, 4.31, 32.41], [-6.4, 6.17, 30.65], [-2.13, 1.87, 31.27], [-2.34, 6.27, 31.62], [-12.24, 2.2, 6.51], [-12.24, 5.8, 6.52], [-10.09, 2.07, 7.39], [-10.09, 5.92, 7.38], [-8.76, 4.0, 7.24], [-13.06, 4.0, 7.65], [-6.45, 0.01, 7.81], [-9.16, 8.0, 7.95], [-12.53, 4.0, 9.9], [-9.86, 4.0, 9.78], [-9.82, 8.0, 10.14], [-12.1, 8.0, 10.33], [-13.14, 2.01, 11.08], [-13.14, 5.99, 11.08], [-8.95, 1.81, 11.21], [-8.95, 6.19, 11.21], [-12.24, 2.19, 13.32], [-12.24, 5.82, 13.32], [-9.85, 1.99, 13.46], [-9.85, 6.01, 13.46], [-8.81, 4.0, 14.23], [-13.1, 4.0, 14.44], [-6.58, 0.0, 14.63], [-9.24, 0.0, 14.64], [-12.53, 4.0, 16.67], [-9.87, 4.0, 16.68], [-9.81, 0.0, 16.87], [-12.1, 0.0, 17.08], [-13.14, 2.01, 17.85], [-13.14, 5.99, 17.85], [-8.95, 1.81, 17.98], [-8.95, 6.19, 17.98], [-12.24, 2.19, 20.1], [-12.24, 5.82, 20.1], [-9.85, 1.99, 20.23], [-9.85, 6.01, 20.23], [-8.81, 4.0, 21.0], [-13.1, 4.0, 21.21], [-6.58, 0.0, 21.4], [-9.24, 0.0, 21.41], [-12.53, 4.0, 23.44], [-9.87, 4.0, 23.45], [-9.81, 0.0, 23.64], [-12.1, 0.0, 23.85], [-13.14, 2.01, 24.62], [-13.14, 5.99, 24.62], [-8.95, 1.81, 24.76], [-8.95, 6.19, 24.76], [-12.24, 2.19, 26.87], [-12.24, 5.82, 26.87], [-9.87, 2.01, 26.99], [-9.87, 6.09, 26.98], [-8.8, 4.05, 27.67], [-13.07, 4.0, 27.99], [-6.52, 0.01, 28.31], [-9.2, 0.05, 28.16], [-12.52, 3.91, 30.21], [-9.91, 3.79, 30.04], [-9.74, 7.95, 30.37], [-11.99, 7.48, 30.49], [-13.03, 1.6, 30.49], [-12.65, 0.14, 32.59], [-9.01, 1.77, 31.5], [-8.73, 6.05, 31.19], [-12.74, 3.02, 57.49], [-12.74, 0.35, 56.79], [-1.78, 1.68, 55.79], [-12.74, 0.32, 54.0], [-1.78, 1.66, 53.05], [-12.74, 3.0, 52.15], [-1.78, 1.65, 50.33], [-12.74, 2.99, 49.41], [-12.74, 0.34, 48.49], [-12.74, 2.99, 46.66], [-12.74, 0.33, 45.74], [-1.78, 1.67, 44.83], [-12.74, 0.32, 43.0], [-1.78, 1.66, 42.08], [-12.74, 3.0, 41.16], [-1.78, 1.65, 39.33], [-12.73, 2.99, 38.44], [-12.74, 0.34, 37.54], [-12.73, 3.02, 35.66], [-12.74, 0.34, 34.84], [-1.84, 1.66, 33.86], [-3.98, 3.02, 57.49], [-3.98, 0.35, 56.79], [-6.17, 1.68, 55.79], [-3.97, 0.32, 54.0], [-6.16, 1.66, 53.05], [-3.97, 3.0, 52.15], [-6.16, 1.65, 50.33], [-3.97, 2.99, 49.41], [-3.97, 0.34, 48.49], [-3.97, 2.99, 46.66], [-3.97, 0.33, 45.74], [-6.16, 1.67, 44.83], [-3.97, 0.32, 43.0], [-6.16, 1.66, 42.08], [-3.97, 3.0, 41.16], [-6.16, 1.65, 39.33], [-3.99, 3.01, 38.42], [-3.98, 0.35, 37.49], [-3.99, 2.95, 35.62], [-3.98, 0.33, 34.8], [-6.15, 1.43, 33.6], [-1.78, 7.02, 57.49], [-1.78, 4.36, 56.79], [-3.97, 5.69, 55.79], [-1.78, 4.32, 54.0], [-3.97, 5.66, 53.05], [-1.78, 7.0, 52.15], [-3.97, 5.65, 50.33], [-1.78, 7.0, 49.41], [-1.78, 4.34, 48.49], [-1.78, 6.99, 46.66], [-1.78, 4.33, 45.74], [-3.97, 5.67, 44.83], [-1.78, 4.32, 43.0], [-3.97, 5.66, 42.08], [-1.78, 7.0, 41.16], [-3.97, 5.65, 39.33], [-1.78, 7.0, 38.44], [-1.78, 4.31, 37.47], [-1.84, 6.94, 35.7], [-1.79, 4.31, 34.77], [-3.9, 5.74, 33.74], [-8.36, 3.02, 57.49], [-8.36, 0.35, 56.79], [-10.55, 1.68, 55.79], [-8.36, 0.32, 54.0], [-10.55, 1.66, 53.05], [-8.36, 3.0, 52.15], [-10.55, 1.65, 50.33], [-8.36, 2.99, 49.41], [-8.36, 0.34, 48.49], [-8.36, 2.99, 46.66], [-8.36, 0.33, 45.74], [-10.55, 1.67, 44.83], [-8.36, 0.32, 43.0], [-10.55, 1.66, 42.08], [-8.36, 3.0, 41.16], [-10.55, 1.65, 39.33], [-8.35, 3.01, 38.42], [-8.34, 0.33, 37.5], [-8.36, 2.94, 35.61], [-8.33, 0.32, 34.82], [-10.45, 1.66, 33.76], [-6.17, 7.02, 57.49], [-6.17, 4.36, 56.79], [-8.36, 5.69, 55.79], [-6.16, 4.32, 54.0], [-8.36, 5.66, 53.05], [-6.16, 7.0, 52.15], [-8.36, 5.65, 50.33], [-6.16, 7.0, 49.41], [-6.16, 4.34, 48.49], [-6.16, 6.99, 46.66], [-6.16, 4.33, 45.74], [-8.36, 5.67, 44.83], [-6.16, 4.32, 43.0], [-8.36, 5.66, 42.08], [-6.16, 7.0, 41.16], [-8.36, 5.65, 39.33], [-6.16, 6.98, 38.45], [-6.17, 4.34, 37.49], [-6.16, 7.02, 35.67], [-6.16, 4.32, 34.68], [-8.43, 5.76, 33.79], [-10.55, 7.02, 57.49], [-10.55, 4.36, 56.79], [-12.74, 5.69, 55.79], [-10.55, 4.32, 54.0], [-12.74, 5.66, 53.05], [-10.55, 7.0, 52.15], [-12.74, 5.65, 50.33], [-10.55, 7.0, 49.41], [-10.55, 4.34, 48.49], [-10.55, 6.99, 46.66], [-10.55, 4.33, 45.74], [-12.74, 5.67, 44.83], [-10.55, 4.32, 43.0], [-12.74, 5.66, 42.08], [-10.55, 7.0, 41.16], [-12.74, 5.65, 39.33], [-10.55, 7.0, 38.44], [-10.55, 4.33, 37.45], [-10.51, 6.97, 35.67], [-10.55, 4.32, 34.71], [-12.77, 5.6, 33.89]], "relaxed_positions_A": [[-5.67, 2.2, 6.51], [-5.67, 5.8, 6.52], [-3.51, 2.07, 7.39], [-3.51, 5.92, 7.38], [-2.19, 4.0, 7.24], [-6.49, 4.0, 7.65], [-13.02, 0.01, 7.81], [-2.58, 8.0, 7.95], [-5.96, 4.0, 9.9], [-3.28, 4.0, 9.78], [-3.24, 8.0, 10.14], [-5.53, 8.0, 10.33], [-6.57, 2.01, 11.08], [-6.57, 5.99, 11.08], [-2.38, 1.81, 11.21], [-2.38, 6.19, 11.21], [-5.67, 2.19, 13.32], [-5.67, 5.82, 13.32], [-3.28, 1.99, 13.46], [-3.28, 6.01, 13.46], [-2.24, 4.0, 14.23], [-6.52, 4.0, 14.44], [-0.01, 0.0, 14.63], [-2.67, 0.0, 14.64], [-5.95, 4.0, 16.67], [-3.3, 4.0, 16.68], [-3.23, 0.0, 16.87], [-5.53, 0.0, 17.08], [-6.57, 2.01, 17.85], [-6.57, 5.99, 17.85], [-2.38, 1.81, 17.98], [-2.38, 6.19, 17.98], [-5.67, 2.19, 20.1], [-5.67, 5.82, 20.1], [-3.28, 1.99, 20.23], [-3.28, 6.01, 20.23], [-2.24, 4.0, 21.0], [-6.52, 4.0, 21.21], [-0.01, 0.0, 21.4], [-2.67, 0.0, 21.41], [-5.95, 4.0, 23.44], [-3.3, 4.0, 23.45], [-3.23, 0.0, 23.64], [-5.53, 0.0, 23.85], [-6.57, 2.01, 24.62], [-6.57, 5.99, 24.62], [-2.38, 1.81, 24.76], [-2.38, 6.19, 24.76], [-5.67, 2.19, 26.87], [-5.67, 5.82, 26.87], [-3.28, 1.93, 26.99], [-3.29, 5.95, 26.98], [-2.21, 3.95, 27.7], [-6.53, 4.0, 27.96], [-0.15, 0.03, 28.07], [-2.79, 7.94, 28.21], [-5.75, 3.9, 30.15], [-3.07, 4.25, 30.17], [-3.24, 0.01, 30.49], [-5.49, 0.24, 30.89], [-6.3, 4.23, 32.43], [-6.43, 6.12, 30.73], [-2.17, 1.87, 31.28], [-2.32, 6.26, 31.64], [-12.24, 2.2, 6.51], [-12.24, 5.8, 6.52], [-10.09, 2.07, 7.39], [-10.09, 5.92, 7.38], [-8.76, 4.0, 7.24], [-13.06, 4.0, 7.65], [-6.45, 0.01, 7.81], [-9.16, 8.0, 7.95], [-12.53, 4.0, 9.9], [-9.86, 4.0, 9.78], [-9.82, 8.0, 10.14], [-12.1, 8.0, 10.33], [-13.14, 2.01, 11.08], [-13.14, 5.99, 11.08], [-8.95, 1.81, 11.21], [-8.95, 6.19, 11.21], [-12.24, 2.19, 13.32], [-12.24, 5.82, 13.32], [-9.85, 1.99, 13.46], [-9.85, 6.01, 13.46], [-8.81, 4.0, 14.23], [-13.1, 4.0, 14.44], [-6.58, 0.0, 14.63], [-9.24, 0.0, 14.64], [-12.53, 4.0, 16.67], [-9.87, 4.0, 16.68], [-9.81, 0.0, 16.87], [-12.1, 0.0, 17.08], [-13.14, 2.01, 17.85], [-13.14, 5.99, 17.85], [-8.95, 1.81, 17.98], [-8.95, 6.19, 17.98], [-12.24, 2.19, 20.1], [-12.24, 5.82, 20.1], [-9.85, 1.99, 20.23], [-9.85, 6.01, 20.23], [-8.81, 4.0, 21.0], [-13.1, 4.0, 21.21], [-6.58, 0.0, 21.4], [-9.24, 0.0, 21.41], [-12.53, 4.0, 23.44], [-9.87, 4.0, 23.45], [-9.81, 0.0, 23.64], [-12.1, 0.0, 23.85], [-13.14, 2.01, 24.62], [-13.14, 5.99, 24.62], [-8.95, 1.81, 24.76], [-8.95, 6.19, 24.76], [-12.24, 2.19, 26.87], [-12.24, 5.82, 26.87], [-9.86, 2.01, 27.0], [-9.86, 6.09, 27.0], [-8.81, 4.04, 27.69], [-13.07, 4.0, 28.01], [-6.46, 0.0, 28.35], [-9.15, 0.05, 28.14], [-12.52, 3.93, 30.22], [-9.89, 3.79, 30.12], [-9.72, 7.98, 30.35], [-11.98, 7.54, 30.48], [-13.06, 1.63, 30.54], [-12.63, 0.15, 32.6], [-8.98, 1.77, 31.54], [-8.76, 6.08, 31.21], [-12.74, 3.02, 57.51], [-12.74, 0.36, 56.82], [-1.79, 1.69, 55.82], [-12.74, 0.32, 54.02], [-1.78, 1.66, 53.08], [-12.74, 3.01, 52.18], [-1.79, 1.66, 50.35], [-12.74, 3.0, 49.43], [-12.74, 0.34, 48.52], [-12.74, 2.99, 46.69], [-12.74, 0.33, 45.77], [-1.79, 1.67, 44.85], [-12.74, 0.32, 43.02], [-1.79, 1.67, 42.11], [-12.74, 3.01, 41.19], [-1.79, 1.66, 39.36], [-12.74, 2.99, 38.45], [-12.74, 0.33, 37.58], [-12.73, 3.03, 35.69], [-12.75, 0.33, 34.84], [-1.83, 1.66, 33.9], [-3.98, 3.02, 57.51], [-3.98, 0.36, 56.82], [-6.17, 1.69, 55.82], [-3.98, 0.32, 54.02], [-6.17, 1.66, 53.08], [-3.98, 3.01, 52.18], [-6.17, 1.66, 50.35], [-3.98, 3.0, 49.43], [-3.98, 0.34, 48.52], [-3.98, 2.99, 46.69], [-3.98, 0.33, 45.77], [-6.17, 1.67, 44.85], [-3.98, 0.32, 43.02], [-6.17, 1.67, 42.11], [-3.98, 3.01, 41.19], [-6.17, 1.66, 39.36], [-3.99, 3.01, 38.43], [-3.99, 0.35, 37.51], [-3.97, 2.95, 35.65], [-3.99, 0.32, 34.78], [-6.17, 1.5, 33.74], [-1.79, 7.02, 57.51], [-1.79, 4.36, 56.82], [-3.98, 5.69, 55.82], [-1.78, 4.33, 54.02], [-3.98, 5.67, 53.08], [-1.79, 7.01, 52.18], [-3.98, 5.66, 50.35], [-1.79, 7.0, 49.43], [-1.79, 4.34, 48.52], [-1.79, 6.99, 46.69], [-1.79, 4.33, 45.77], [-3.98, 5.68, 44.85], [-1.79, 4.33, 43.02], [-3.98, 5.67, 42.11], [-1.79, 7.01, 41.19], [-3.98, 5.66, 39.36], [-1.79, 7.0, 38.44], [-1.78, 4.32, 37.5], [-1.84, 6.93, 35.7], [-1.79, 4.3, 34.76], [-3.91, 5.73, 33.77], [-8.36, 3.02, 57.51], [-8.36, 0.36, 56.82], [-10.55, 1.69, 55.82], [-8.36, 0.32, 54.02], [-10.55, 1.66, 53.08], [-8.36, 3.01, 52.18], [-10.55, 1.66, 50.35], [-8.36, 3.0, 49.43], [-8.36, 0.34, 48.52], [-8.36, 2.99, 46.69], [-8.36, 0.33, 45.77], [-10.55, 1.67, 44.85], [-8.36, 0.32, 43.02], [-10.55, 1.67, 42.11], [-8.36, 3.01, 41.19], [-10.55, 1.66, 39.36], [-8.35, 3.01, 38.42], [-8.35, 0.33, 37.52], [-8.38, 2.94, 35.65], [-8.34, 0.32, 34.82], [-10.48, 1.66, 33.82], [-6.17, 7.02, 57.51], [-6.17, 4.36, 56.82], [-8.36, 5.69, 55.82], [-6.17, 4.33, 54.02], [-8.36, 5.67, 53.08], [-6.17, 7.01, 52.18], [-8.36, 5.66, 50.35], [-6.17, 7.0, 49.43], [-6.17, 4.34, 48.52], [-6.17, 6.99, 46.69], [-6.17, 4.33, 45.77], [-8.36, 5.68, 44.85], [-6.17, 4.33, 43.02], [-8.36, 5.67, 42.11], [-6.17, 7.01, 41.19], [-8.36, 5.66, 39.36], [-6.16, 6.97, 38.45], [-6.17, 4.34, 37.54], [-6.16, 7.04, 35.69], [-6.17, 4.33, 34.68], [-8.44, 5.75, 33.85], [-10.55, 7.02, 57.51], [-10.55, 4.36, 56.82], [-12.74, 5.69, 55.82], [-10.55, 4.33, 54.02], [-12.74, 5.67, 53.08], [-10.55, 7.01, 52.18], [-12.74, 5.66, 50.35], [-10.55, 7.0, 49.43], [-10.55, 4.34, 48.52], [-10.55, 6.99, 46.69], [-10.55, 4.33, 45.77], [-12.74, 5.68, 44.85], [-10.55, 4.33, 43.02], [-12.74, 5.67, 42.11], [-10.55, 7.01, 41.19], [-12.74, 5.66, 39.36], [-10.55, 7.0, 38.45], [-10.55, 4.33, 37.48], [-10.52, 6.96, 35.7], [-10.55, 4.31, 34.72], [-12.76, 5.58, 33.91]], "largest_force_eV_per_A": 0.021}, "notes_on_the_results": {"warnings": ["In r²SCAN's narrower gaps the two crystals' bands overlap, so charge that passes between them may make the offsets too small.", "The joined cell has rearranged, moving an atom of Cu in Cu₂HgSiSe₄ by 2.5 Å, and another search could end elsewhere.", "The crystals have begun to react or mix, and the values include that. These atoms have lost at least half of their shortest bonds to their own crystal, and are bonded to the other: 2 Cu of Cu₂HgSiSe₄ (from Se to Ge) and 2 Se of Cu₂HgSiSe₄ (from Cu to Mg)."]}, "run_times": ["structure search with the learned potential PET-MAD and D3 (254 atoms): 436 s on 16 vCPUs (Intel Xeon).", "r²SCAN+rVV10 potentials and edges of a bulk crystal in our DFT code, 2 runs (3 to 16 atoms): 4 to 11 s each on 16 vCPUs (AMD EPYC).", "HSE06 band edges of a bulk crystal in our DFT code, 2 runs (3 to 16 atoms): 9 to 12 s each on 16 vCPUs (AMD EPYC).", "r²SCAN+rVV10 relaxation of a slab in our DFT code, 3 runs (126 to 254 atoms): 69 to 2,369 s each on 16 vCPUs (Intel Xeon).", "r²SCAN+rVV10 single point of a slab in our DFT code (254 atoms): 398 s on 60 vCPUs (Intel Xeon).", "r²SCAN+rVV10 single point of a slab in our DFT code, 2 runs (126 to 128 atoms): 139 to 261 s each on 16 vCPUs (Intel Xeon)."]}